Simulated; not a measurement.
{"formula": "BaRh4Sb2O12", "space_group": "I4/m", "property": "orbital make-up of the electronic states", "method": {"name": "r²SCAN, with Löwdin's projections of the states", "program": "our DFT code", "known_error": "In our tests on 61 crystals, our DFT code and VASP agreed within 0.05 eV on a centre and 1 point on a share nine times in ten, but another choice of orbitals often changes a share by 10 to 60% of itself, and typically moves a centre by 0.1 eV, or by 0.3 for an early metal's d and 0.7 for a metal's p."}, "notes": ["Our DFT code projects the states on free atoms' orbitals, made orthogonal by Löwdin's method, and our own script averages over energy, so counts and shares are approximate.", "A shell's centre is the mean energy of the middle 80% of its filled states, over all its element's atoms, and its marks are the means around their 10% and 90% points. Its count includes its share of the bonds, so a formally empty shell has one too.", "What a shell has below the lowest energy that is counted, as in the 2s bands of N, O and F, is left out, so its count can be short.", "Energies are from the valence-band top, and states are counted down to −12 eV, or −17 for Ba 5p and Sb 5s. A shell may have gaps between its marks, so its centre is a mean and needn't be a level. Weight in a distant band can pull a mark far out, and the centre too.", "The shares of the highest filled and the lowest empty state are means over any states that are degenerate with them. Those within 0.3 eV can differ, since a flatter band nearby can outweigh that state.", "The rest of the states lies in shells that aren't named, such as most elements' outer s, or in no orbital, as between the atoms. Most metals' empty p shells aren't projected on, so their neighbours' counts and shares take in part of that weight.", "The empty d shell of Ba is projected on for the shares, and not for the counts.", "The d shell of Ba is wide enough to take in part of the neighbours' states, so its weight in the filled states can be too high.", "These states are calculated without spin–orbit coupling, which would split Ba 5p and Sb 5p.", "The remaining notes are on the crystal's structure and ground state.", "In our tests on compounds of Rh, Ir, Pd, Pt or Au with oxygen or a halogen, the gap in r²SCAN was typically 30 to 50% narrower than HSE06's, which may itself be too wide."], "values": {"filled_shells": {"Ba 5p": {"electrons_per_atom": 5.9, "centre_eV": -12.79, "lower_mark_eV": -13.0, "upper_mark_eV": -12.5}, "Rh 4d": {"electrons_per_atom": 7.3, "centre_eV": -2.5, "lower_mark_eV": -6.6, "upper_mark_eV": -0.3}, "Sb 5s": {"electrons_per_atom": 0.8, "centre_eV": -9.1, "lower_mark_eV": -10.0, "upper_mark_eV": -2.4}, "Sb 5p": {"electrons_per_atom": 1.0, "centre_eV": -6.52, "lower_mark_eV": -7.6, "upper_mark_eV": -2.8}, "O 2p": {"electrons_per_atom": 5.0, "centre_eV": -4.63, "lower_mark_eV": -7.2, "upper_mark_eV": -2.0}}, "shares_within_0.3_eV_of_the_valence_band_top_percent": {"Rh 4d": 64, "O 2p": 32, "Sb 5p": 1, "the rest": 2}, "shares_within_0.3_eV_of_the_conduction_band_bottom_percent": {"Rh 4d": 57, "O 2p": 20, "Sb 5s": 6, "Ba 5d": 2, "Sb 5p": 2, "the rest": 14}, "shares_of_the_highest_filled_state_percent": {"Rh 4d": 66, "O 2p": 32, "Sb 5p": 1, "the rest": 2}, "shares_of_the_lowest_empty_state_percent": {"Rh 4d": 57, "O 2p": 17, "Sb 5s": 7, "Ba 5d": 3, "Sb 5p": 2, "the rest": 14}}, "structure": {"cell": {"a": 10.148, "c": 9.365}, "sites": [["Ba", "4e", 0, 0, 0.2165], ["Rh", "16i", 0.1508, 0.3294, 0.1672], ["Sb", "8h", 0.1656, 0.6447, 0], ["O", "8h", 0.1541, 0.1971, 0], ["O", "8h", 0.1629, 0.4529, 0], ["O", "16i", 0.0465, 0.6669, 0.1648], ["O", "16i", 0.1496, 0.1989, 0.3358]], "relaxed_in": "r²SCAN", "starting_structure": "a guess, made by putting other elements into another crystal's structure, and relaxing or resizing it with learned potentials"}, "ground_state": {"method": "r²SCAN", "program": "our DFT code", "energy_above_hull_meV_per_atom": 0, "magnetic_order": "none"}, "notes_on_the_results": {"notes": ["The highest energy at which Ba 5p holds most of the states is −12.74 eV, and the next band begins 2.70 eV above that."]}, "run_times": {"this_property": ["Our DFT code, r²SCAN single point with density of states, 2 runs (38 atoms, 4×4×4 k-mesh, 8×8×8 k-mesh for the density of states): 55 to 60 s each on 16 vCPUs (AMD EPYC).", "Of these, the runs added for the analysis of the shells (methods run: r²SCAN) used 15 vCPU-minutes.", "Of these, the runs added for the analysis of the band edges (methods run: r²SCAN) used 16 vCPU-minutes.", "A calculation may also rest on runs that weren't added for it."]}}